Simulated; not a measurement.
{"material": "P-6m2 NbN(10-10) on P6₃mc BeO(11-20)", "family": "metals on semiconductors and insulators", "design": {"substrate": "BeO", "film": "NbN P-6m2", "fit": 1}, "method": "One abrupt interface between two stoichiometric slabs in vacuum, at 0 K, with the film strained to the substrate. Indices are on the axes of each space group's standard setting. Each crystal was relaxed beforehand in r²SCAN+rVV10 in VASP. The learned potential PET-MAD ranked its faces and endings, and with D3 chose the arrangement, and but for magnetic metals and some other magnets set the film's thinning and inner displacements and each slab's far face, which DFT holds as they are. r²SCAN+rVV10 in our DFT code (PAW, 480 eV, dipole correction) relaxed up to 6 Å on each side of the interface, and the same atoms of each slab alone, for up to three pairs of endings. The values are those of the pair with the highest work of separation less the cost of its two cuts, which is the potential's less what the bare slabs gain in DFT. Band edges are those of the unstrained bulk crystals in HSE06, plus any spin–orbit shift from r²SCAN in VASP, lined up by the atoms' potentials in each slab's middle, and followed to the interface along any field there.", "check_against_measurements": {"summary": "The barriers were compared with published measurements on 249 pairs, whatever face was measured and with a pair's two barriers related by its measured gap, and were 0.45 eV off for electrons and 0.53 for holes (root mean square), with the largest misses on wide gaps. Their differences between two substrates under one metal beat predicting none, though for electrons only narrowly without the gaps of over 5 eV, but those between two metals on one substrate didn't: they were 0.44 eV off against 0.38, though 70% of those measured at 0.2 eV or more had the right sign. The works were compared with those of 62 pairs, mostly from liquid drops on ceramics or glass and then raised by 28% (the median by which the solid metals' calculated surface energies exceed their liquids' measured surface tensions), and were 0.76 J/m² too high on average, most of all on nitrides, SiC and diamond, and their differences were worse than predicting none (1.04 against 0.54 J/m²). The dipole is unchecked. Where two metals' barriers were calculated to differ by 0.65 eV or more, the measured difference was typically a third of that, so a ranking of metals is the calculation's, and may not hold in real contacts. The 25 electron barriers that were calculated at 0.6 eV or less, with 1.5 eV or more for holes, were 0.5 eV too low on average. About a fifth of the library was added after this comparison: most of its magnets, ordered alloys and semimetals, every crystal of over 24 atoms, and those with Pr, Nd or a noble gas. Eleven electron barriers with those metals, seven of them Cr's, were then 0.77 eV off, or 0.43 without Cr on BN, which was 2.2 eV too low. Three more were stopped unfinished.", "properties": {"electron barrier": {"bar": "missed, with an error in a change of substrate of 0.63 eV, against a bar of 0.40 and 1.31 for predicting no change", "least_change_taken_as_resolved": "0.65 eV"}, "hole barrier": {"bar": "missed, with an error in a change of substrate of 0.80 eV, against a bar of 0.40 and 1.71 for predicting no change", "least_change_taken_as_resolved": "0.8 eV"}}, "failed": {"a barrier's change between two metals on one substrate": "an error of 0.44 eV, against a bar of 0.40 and 0.38 for predicting no change", "work of separation": "an error in a change of 1.04 J/m², against a bar of 0.45 and 0.54 for predicting no change"}}, "warnings": ["Nothing tests how far the two crystals would react in time, or whether this interface could be grown. Other faces, endings or oxygen contents can give very different values."], "caution": "Some of these results are doubtful; see the notes after them.", "substrate": {"formula": "BeO", "space_group": "P6_3mc", "lattice_lengths_A": [2.689, 2.689, 4.366], "face": "(11-20)", "cells_in_the_ending": 1, "outer_planes_before_relaxing": "Be₂O₂, Be₂O₂ at 1.3 Å, Be₂O₂ at 2.7 Å", "on_the_relaxed_bare_face": "each element's outermost atom lies at a depth of 0.0 Å for O and 0.2 Å for Be", "hse06_gap_eV": 9.59, "r2scan_rvv10_gap_without_spin_orbit_coupling_eV": 8.51, "spin_orbit_coupling_included": false, "bare_ionisation_energy_eV": 8.56, "bare_electron_affinity_eV": -1.03}, "film": {"formula": "NbN", "space_group": "P-6m2", "lattice_lengths_A": [2.948, 2.948, 2.873], "face": "(10-10)", "cells_in_the_ending": 1, "outer_planes_before_relaxing": "N, Nb at 0.9 Å, N at 2.6 Å", "on_the_relaxed_bare_face": "each element's outermost atom lies at a depth of 0.0 Å for N and 0.6 Å for Nb", "note": "The lattice lengths are the unstrained crystal's, and the bare levels the strained film's.", "bare_work_function_eV": 5.57}, "fit": "5 cells of NbN(10-10) on 2 of BeO(11-20), with [2-423] along [1-101], in 40.7 Å² and 146 atoms; the film is strained by +0.3% and −4.2% in the plane and +1.1% along its normal", "values": {"electron_barrier_eV": 6.71, "hole_barrier_eV": 2.89, "work_of_separation_J_per_m2": 0.38, "shortest_distance_across_A": 2.8, "interface_dipole_eV": -0.11}, "standard_errors": {}, "definitions": {"electron_barrier_eV": "The substrate's conduction edge less the Fermi level.", "hole_barrier_eV": "The Fermi level less the substrate's valence edge.", "work_of_separation_J_per_m2": "The energy to part the interface into two relaxed slabs, with the film still strained.", "shortest_distance_across_A": "The shortest distance between an atom of the substrate and one of the film.", "interface_dipole_eV": "How far joining raises the film's levels against the substrate's, from where a common vacuum level puts them."}, "search": ["the learned potential PET-MAD, with D3's dispersion, relaxed 32 placings, and has a work of separation of 0.45 J/m² for this one", "BeO ends, before relaxing and in one cell of its face, in Be₂O₂, Be₂O₂ at 1.3 Å, Be₂O₂ at 2.7 Å", "NbN ends, before relaxing and in one cell of its face, in N, Nb at 0.9 Å, N at 2.6 Å"], "other_endings": [], "bonding": "shortest distance across 2.80 Å (N–Be, the film's atom first); contacts within 1.17 times their covalent radii and 0.7 Å of both atoms' shortest: none", "structure": {"cell_A": [[4.366, 4.657, 0.0], [-4.366, 4.657, 0.0], [0.0, 0.0, 43.2]], "symbols": "Be Be O O Be Be O O Be Be O O Be Be O O Be Be O O Be Be O O Be Be O O Be Be O O Be Be O O Be Be O O Be Be O O Be Be O O Be Be O O Be Be O O Be Be O O Be Be O O Be Be O O Be Be O O Be Be O O Be Be O O Be Be O O Be Be O O Be Be O O Be Be O O Nb N Nb N Nb N Nb N Nb N Nb N Nb N Nb N Nb N Nb N Nb N Nb N Nb N Nb N Nb N Nb N Nb N Nb N Nb N Nb N Nb N Nb N Nb N Nb N Nb N", "substrate_atoms": 96, "positions_from_the_learned_potential_A": [[-0.11, 5.27, 7.6], [2.07, 4.05, 7.6], [-1.61, 5.41, 7.42], [0.57, 3.9, 7.42], [0.0, 7.75, 8.69], [-2.18, 6.23, 8.69], [2.72, 3.11, 8.72], [0.54, 1.55, 8.72], [-0.0, 5.43, 10.09], [2.18, 3.89, 10.09], [-1.65, 5.44, 10.08], [0.53, 3.88, 10.08], [-0.0, 7.76, 11.41], [-2.18, 6.21, 11.41], [2.72, 3.1, 11.41], [0.53, 1.55, 11.41], [-0.0, 5.43, 12.76], [2.18, 3.88, 12.76], [-1.65, 5.43, 12.76], [0.53, 3.88, 12.76], [-0.0, 7.76, 14.1], [-2.18, 6.21, 14.1], [2.72, 3.1, 14.1], [0.53, 1.55, 14.1], [-0.0, 5.43, 15.45], [2.18, 3.88, 15.45], [-1.65, 5.43, 15.45], [0.53, 3.88, 15.45], [-0.0, 7.76, 16.79], [-2.18, 6.21, 16.79], [2.72, 3.1, 16.79], [0.53, 1.55, 16.79], [-0.0, 5.43, 18.13], [2.18, 3.88, 18.13], [-1.65, 5.43, 18.13], [0.54, 3.88, 18.13], [-0.01, 7.76, 19.46], [-2.19, 6.22, 19.44], [2.72, 3.11, 19.47], [0.53, 1.55, 19.46], [0.01, 5.42, 20.86], [2.19, 3.89, 20.86], [-1.65, 5.44, 20.82], [0.54, 3.89, 20.82], [-0.09, 7.59, 21.99], [-2.31, 6.37, 21.92], [2.76, 3.06, 22.13], [0.55, 1.58, 22.09], [-0.11, 0.61, 7.6], [-2.29, 4.05, 7.6], [2.76, 5.41, 7.42], [0.57, 8.56, 7.42], [0.0, 3.09, 8.69], [2.19, 6.23, 8.69], [-1.65, 3.11, 8.72], [0.54, 6.21, 8.72], [-0.0, 0.77, 10.09], [-2.19, 3.89, 10.09], [2.72, 5.44, 10.08], [0.53, 8.53, 10.08], [-0.0, 3.1, 11.41], [2.18, 6.21, 11.41], [-1.65, 3.1, 11.41], [0.53, 6.21, 11.41], [-0.0, 0.78, 12.76], [-2.18, 3.88, 12.76], [2.72, 5.43, 12.76], [0.53, 8.54, 12.76], [-0.0, 3.1, 14.1], [2.18, 6.21, 14.1], [-1.65, 3.1, 14.1], [0.53, 6.21, 14.1], [-0.0, 0.78, 15.45], [-2.18, 3.88, 15.45], [2.72, 5.43, 15.45], [0.53, 8.54, 15.45], [-0.0, 3.1, 16.79], [2.18, 6.21, 16.79], [-1.65, 3.1, 16.79], [0.53, 6.21, 16.79], [-0.0, 0.77, 18.12], [-2.19, 3.88, 18.13], [2.72, 5.43, 18.13], [0.53, 8.54, 18.13], [-0.0, 3.1, 19.44], [2.18, 6.21, 19.44], [-1.65, 3.11, 19.47], [0.53, 6.21, 19.48], [-0.0, 0.76, 20.84], [-2.19, 3.91, 20.84], [2.72, 5.43, 20.82], [0.53, 8.53, 20.84], [-0.12, 2.94, 21.89], [2.09, 6.39, 21.92], [-1.62, 3.11, 22.1], [0.59, 6.22, 22.14], [-2.36, 4.12, 35.78], [1.13, 1.33, 34.9], [-1.92, 5.52, 33.21], [1.57, 2.72, 32.33], [-2.36, 4.12, 30.62], [1.14, 1.33, 29.75], [-1.92, 5.51, 28.03], [1.57, 2.72, 27.17], [-1.48, 6.92, 25.4], [1.15, 1.32, 24.82], [1.14, 5.98, 35.78], [0.26, 7.85, 34.9], [1.57, 7.38, 33.21], [-3.67, 4.59, 32.33], [1.14, 5.98, 30.62], [0.26, 7.85, 29.75], [1.57, 7.37, 28.03], [-3.67, 4.58, 27.16], [-2.36, 4.11, 25.39], [0.26, 7.85, 24.74], [0.26, 3.19, 35.78], [-0.61, 5.05, 34.9], [0.7, 4.59, 33.21], [-0.18, 6.45, 32.33], [0.26, 3.19, 30.62], [-0.61, 5.05, 29.75], [0.7, 4.58, 28.04], [-0.17, 6.45, 27.15], [1.13, 5.97, 25.38], [-0.62, 5.04, 24.77], [3.75, 5.05, 35.78], [-1.49, 2.26, 34.9], [-0.18, 1.79, 33.21], [-1.05, 3.65, 32.33], [3.76, 5.05, 30.62], [-1.48, 2.26, 29.75], [-0.17, 1.79, 28.04], [-1.05, 3.65, 27.16], [0.26, 3.18, 25.42], [-1.48, 2.23, 24.81], [-1.48, 6.91, 35.78], [2.01, 4.12, 34.9], [3.32, 3.65, 33.21], [2.44, 5.52, 32.33], [-1.48, 6.91, 30.62], [2.01, 4.12, 29.75], [3.32, 3.65, 28.03], [2.44, 5.51, 27.16], [3.75, 5.05, 25.41], [2.0, 4.12, 24.79]], "relaxed_positions_A": [[-0.11, 5.27, 7.6], [2.07, 4.05, 7.6], [-1.61, 5.41, 7.42], [0.57, 3.9, 7.42], [0.0, 7.75, 8.69], [-2.18, 6.23, 8.69], [2.72, 3.11, 8.72], [0.54, 1.55, 8.72], [-0.0, 5.43, 10.09], [2.18, 3.89, 10.09], [-1.65, 5.44, 10.08], [0.53, 3.88, 10.08], [-0.0, 7.76, 11.41], [-2.18, 6.21, 11.41], [2.72, 3.1, 11.41], [0.53, 1.55, 11.41], [-0.0, 5.43, 12.76], [2.18, 3.88, 12.76], [-1.65, 5.43, 12.76], [0.53, 3.88, 12.76], [-0.0, 7.76, 14.1], [-2.18, 6.21, 14.1], [2.72, 3.1, 14.1], [0.53, 1.55, 14.1], [-0.0, 5.43, 15.45], [2.18, 3.88, 15.45], [-1.65, 5.43, 15.45], [0.53, 3.88, 15.45], [-0.0, 7.76, 16.79], [-2.18, 6.21, 16.79], [2.72, 3.1, 16.79], [0.53, 1.55, 16.79], [0.0, 5.44, 18.14], [2.18, 3.88, 18.14], [-1.65, 5.43, 18.13], [0.54, 3.88, 18.13], [-0.0, 7.76, 19.47], [-2.18, 6.21, 19.46], [2.72, 3.11, 19.48], [0.53, 1.55, 19.46], [0.01, 5.42, 20.88], [2.19, 3.89, 20.88], [-1.65, 5.44, 20.83], [0.54, 3.89, 20.83], [-0.09, 7.6, 22.03], [-2.3, 6.36, 21.95], [2.76, 3.05, 22.14], [0.55, 1.59, 22.09], [-0.11, 0.61, 7.6], [-2.29, 4.05, 7.6], [2.76, 5.41, 7.42], [0.57, 8.56, 7.42], [0.0, 3.09, 8.69], [2.19, 6.23, 8.69], [-1.65, 3.11, 8.72], [0.54, 6.21, 8.72], [-0.0, 0.77, 10.09], [-2.19, 3.89, 10.09], [2.72, 5.44, 10.08], [0.53, 8.53, 10.08], [-0.0, 3.1, 11.41], [2.18, 6.21, 11.41], [-1.65, 3.1, 11.41], [0.53, 6.21, 11.41], [-0.0, 0.78, 12.76], [-2.18, 3.88, 12.76], [2.72, 5.43, 12.76], [0.53, 8.54, 12.76], [-0.0, 3.1, 14.1], [2.18, 6.21, 14.1], [-1.65, 3.1, 14.1], [0.53, 6.21, 14.1], [-0.0, 0.78, 15.45], [-2.18, 3.88, 15.45], [2.72, 5.43, 15.45], [0.53, 8.54, 15.45], [-0.0, 3.1, 16.79], [2.18, 6.21, 16.79], [-1.65, 3.1, 16.79], [0.53, 6.21, 16.79], [-0.0, 0.77, 18.13], [-2.18, 3.88, 18.13], [2.72, 5.43, 18.13], [0.53, 8.54, 18.14], [0.0, 3.1, 19.45], [2.18, 6.21, 19.46], [-1.65, 3.11, 19.47], [0.53, 6.21, 19.48], [-0.0, 0.76, 20.86], [-2.19, 3.9, 20.85], [2.72, 5.43, 20.84], [0.53, 8.53, 20.85], [-0.12, 2.95, 21.92], [2.1, 6.38, 21.97], [-1.62, 3.1, 22.1], [0.59, 6.22, 22.15], [-2.37, 4.12, 35.86], [1.12, 1.32, 34.98], [-1.93, 5.51, 33.29], [1.56, 2.72, 32.41], [-2.37, 4.11, 30.7], [1.13, 1.32, 29.83], [-1.93, 5.51, 28.1], [1.56, 2.72, 27.24], [-1.49, 6.91, 25.47], [1.14, 1.33, 24.88], [1.13, 5.98, 35.86], [0.25, 7.84, 34.98], [1.56, 7.37, 33.29], [-3.68, 4.58, 32.41], [1.13, 5.98, 30.7], [0.25, 7.84, 29.83], [1.56, 7.37, 28.1], [-3.67, 4.58, 27.23], [-2.37, 4.11, 25.47], [0.25, 7.86, 24.8], [0.25, 3.18, 35.86], [-0.62, 5.05, 34.98], [0.69, 4.58, 33.29], [-0.18, 6.44, 32.41], [0.25, 3.18, 30.7], [-0.62, 5.05, 29.83], [0.69, 4.58, 28.1], [-0.18, 6.45, 27.22], [1.12, 5.97, 25.46], [-0.63, 5.04, 24.84], [3.75, 5.05, 35.86], [-1.5, 2.25, 34.98], [-0.18, 1.79, 33.29], [-1.06, 3.65, 32.41], [3.75, 5.05, 30.7], [-1.49, 2.25, 29.83], [-0.18, 1.79, 28.11], [-1.06, 3.65, 27.24], [0.25, 3.18, 25.49], [-1.48, 2.23, 24.86], [-1.49, 6.91, 35.86], [2.0, 4.12, 34.98], [3.31, 3.65, 33.29], [2.43, 5.51, 32.41], [-1.49, 6.91, 30.7], [2.0, 4.12, 29.83], [3.31, 3.65, 28.1], [2.44, 5.51, 27.23], [3.75, 5.05, 25.48], [1.99, 4.13, 24.87]], "largest_force_eV_per_A": 0.072}, "notes_on_the_results": {"known_limit": "Against measurements of liquid metals on crystals with a gap, this method's works of separation did worse than predicting no change. They are those of ideal, clean faces, and can be many times the measured ones, above all on diamond, SiC and nitrides. "}, "run_times": ["structure search with the learned potential PET-MAD and D3 (146 atoms): 290 s on 16 vCPUs (Intel Xeon).", "r²SCAN+rVV10 potentials and edges of a bulk crystal in our DFT code (4 atoms): 3 s on 16 vCPUs (AMD EPYC).", "HSE06 band edges of a bulk crystal in our DFT code (4 atoms): 4 s on 16 vCPUs (AMD EPYC).", "r²SCAN+rVV10 relaxation of a slab in our DFT code, 3 runs (50 to 146 atoms): 42 to 328 s each on 16 vCPUs (AMD EPYC).", "r²SCAN+rVV10 single point of a slab in our DFT code, 3 runs (50 to 146 atoms): 36 to 258 s each on 16 vCPUs (AMD EPYC, Intel Xeon)."]}